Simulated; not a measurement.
{"series": "Thermal ALD on Ir(100) from Ir(acac)(CO)2", "what_changes": "the co-reactant", "about": "These values are gathered from the members' own records, and the series may have further members that aren't given here. A pair of members is compared in the methods that have both. The methods disagree on it if two put it in opposite orders, each by more than any stated margin, and it's otherwise too close to tell if one is within that margin. Signs are counted likewise. A percentage is null where the mean size is within the margin. Agreement between methods doesn't show that they're right.", "quantities": [{"quantity": "the lowest temperature at which the film grows, limited or not, in K", "methods_and_checks": ["Our own mean-field simulations of thermal ALD on one face of the film, every 25 °C from 50 to 650 °C, with rate constants from plane-wave DFT: rev-vdW-DF2's structures and vibrations, and each functional's single points. Doses are 10 Pa of the precursor for 2 s and 100 Pa of each co-reactant for 10 s. optB88-vdW is close kin to rev-vdW-DF2, and RPBE has no dispersion, which can give a molecule a false barrier to landing. The model has only the film's own surface and buries free carbon only where a quantity says so, so it can miss the decomposition that ends a real window. It assumes that by-products never return, so that an uphill cycle can run, that a dose of Si or B limits itself, and that just one layer of a compound film can react in a cycle, and mixes freely. It also assumes that H and a co-reactant's own species don't crowd the precursor's, though in DFT's layers they do. Many windows rest on that, so a note gives rev-vdW-DF2's value with shared crowding where it differs. Each cycle has its own list of steps, whose choice can change a carbon-bearing precursor's growth hundreds of times, and decide whether there is any. A full layer can jam, since a step's products need their whole size in it, which can give a false lack of growth. Growth can be very sensitive to those sizes: making one residue 7% smaller cut one cycle's a hundredfold, and giving fragments that differ only in H their own sizes, in place of one, moved some onsets by over 200 K, in several functionals alike. Growth counts as the film's where it's near its composition, the precursor doesn't go on depositing with its residues, and no one foreign solid stays favoured, with over one atom a nm² of its foreign elements on the face, through all the doses (in unlimited growth, the precursor's) of the last cycle, or of most of the last ones where they swing. One usually is after some dose, so a real film may be impure. Growth doesn't count as self-limited where a longer dose of the precursor, or of a co-reactant with Al or Zn, was found to raise the deposit steeply, to several layers. All four functionals put every checked deposition from a halide, a carbonyl or RuO4 too far uphill, by about half of its enthalpy's mean size, so a lack of growth, or etching, may be false even where they agree. This model missed our pass mark against published processes (70% of each outcome right, and temperatures within 50 K, better than guessing their median and 75% in order). So did an earlier version, whose cases guided its changes. It ran at its own doses, on flat faces, and is fitted to no case, but wasn't built blind to any. Growth counted, self-limited or not, at any temperature that the paper tried, unless one foreign solid stayed favoured. The figures are rev-vdW-DF2's. Its new cases are too few for a pass. Of 6 processes that grew the metal, it grew it in 3, but all of those are just old cases with one more dose. In 6 that grew an oxide or a nitride, it grew no metal, but nothing else either. For 7 precursors, its temperatures of decomposition were a mean 219 K from the published ones (42% of the absolute temperature; +162 K with its sign), or 120 K (23%; +40 K) if their carbon can become graphite, against 85 K for guessing their median. Many of the published ones are only upper bounds, and one is disputed. On the old cases, which are no test of the changes, it grew the metal in 19 of the 24 that did (RPBE in 4, and rev-vdW-DF2 in 2 if every adsorbate crowds every other), and wrongly in 3 of the 11 that didn't. It was off by 78 K (16%; +58 K) in 18 lowest reported temperatures of growth, against 47 K for guessing, and by 267 K (50%; +255 K) in 8 of decomposition, or 126 K (24%; +37 K) with graphite, against 86 K. Temperatures outside 50 to 650 °C count as those ends, and without graphite 9 of the 15 precursors didn't decompose below 650 °C. Most of the processes that grew the metal burn the ligands of Ru, Rh or Ir, and none confirms the model's growth from a chloride, or of a silicide or an aluminide. The model also missed our pass mark on published processes for Co, Cu, Ni, Pt, W and four nitrides, with no silicide or aluminide among them. They were listed beforehand, but the model was then changed after runs on closely related cycles, and a few weren't calculated. In rev-vdW-DF2 it grew the metal in 13 of 15 that did (7 if every adsorbate crowds every other, and 4 in RPBE), though two of those were only a Cu precursor's own decomposition. The count stayed at 13 until more of nitrogen's steps were added, which made it 14, but that came after these results had been seen, so the gain is no test. It grew the metal in just 2 of 12 more that had been set aside as poorer tests. It grew a conducting nitride in 2 of 10 that did, and only from 450 °C. Of 28 that gave an oxide, another nitride or nothing, it wrongly grew the conductor in 11 (4 with that crowding), and nothing in 14. With O₂ or O₃ as the only co-reactant, all 12 processes of Co, Cu, Ni and W really gave oxides, but it gave the metal in 7. It was off by a mean 122 K (23% of the absolute temperature; +89 K with its sign) in 11 lowest reported temperatures of growth, most of all on the nitrides, against 79 K for guessing their median. In 11 temperatures of decomposition, many only bounds and none on Cu or Ni, it was off by 264 K (51%; +264 K), or 135 K (26%; +84 K) with graphite, against 66 K. Those figures count as 650 °C the 2 that didn't grow below that, and the 7 that didn't decompose (1 with graphite)."], "members": [{"member": "B2H6", "note": "None up to 923 K in rev-vdW-DF2, r²SCAN+rVV10, optB88-vdW and RPBE. The precursor's carbon has no sink in the model's main runs, so any that stays shuts the face, and limits the growth by assumption. A lack of deposition by the precursor alone, or a window's upper end, is therefore no sign that it's stable. In the other limit, if its carbon can also become graphite with no barrier, which may be too easy, the precursor alone first goes on depositing at 175 °C in rev-vdW-DF2. Only bare C atoms and chains become graphite, so any other fragments can jam the face, and delay that by over 100 K. Near or below the simulated amounts of B*, DFT's layers rebuild the face or react, so their saturation is unsure, and a real face may go on reacting."}, {"member": "CH3OH", "note": "None up to 923 K in rev-vdW-DF2, r²SCAN+rVV10, optB88-vdW and RPBE. The precursor's carbon has no sink in the model's main runs, so any that stays shuts the face, and limits the growth by assumption. A lack of deposition by the precursor alone, or a window's upper end, is therefore no sign that it's stable. In the other limit, if its carbon can also become graphite with no barrier, which may be too easy, the precursor alone first goes on depositing at 175 °C in rev-vdW-DF2. Only bare C atoms and chains become graphite, so any other fragments can jam the face, and delay that by over 100 K."}, {"member": "H2", "note": "None up to 923 K in RPBE. With shared crowding, 598 K. The cycles already deposit from 573 K in RPBE (solid C), and only the favouring of that solid keeps this from counting. How much of it would form wasn't calculated. At 300 °C rev-vdW-DF2 favours solid C after Ir(acac)(CO)2, by 1.09 eV an atom. The model keeps such atoms on top, for another dose to remove, so a real film may be less pure, or that solid. The precursor's carbon has no sink in the model's main runs, so any that stays shuts the face, and limits the growth by assumption. A lack of deposition by the precursor alone, or a window's upper end, is therefore no sign that it's stable. In the other limit, if its carbon can also become graphite with no barrier, which may be too easy, the precursor alone first goes on depositing at 175 °C in rev-vdW-DF2. Only bare C atoms and chains become graphite, so any other fragments can jam the face, and delay that by over 100 K.", "rev-vdW-DF2": 448.0, "r²SCAN+rVV10": 448.0, "optB88-vdW": 473.0}, {"member": "H2O", "note": "With shared crowding, 898 K. How much of it would form wasn't calculated. At 275 °C rev-vdW-DF2 favours solid C after Ir(acac)(CO)2, by 1.15 eV an atom. The model keeps such atoms on top, for another dose to remove, so a real film may be less pure, or that solid. The precursor's carbon has no sink in the model's main runs, so any that stays shuts the face, and limits the growth by assumption. A lack of deposition by the precursor alone, or a window's upper end, is therefore no sign that it's stable. In the other limit, if its carbon can also become graphite with no barrier, which may be too easy, the precursor alone first goes on depositing at 175 °C in rev-vdW-DF2. Only bare C atoms and chains become graphite, so any other fragments can jam the face, and delay that by over 100 K.", "rev-vdW-DF2": 423.0, "r²SCAN+rVV10": 373.0, "optB88-vdW": 448.0, "RPBE": 473.0}, {"member": "HCOOH", "note": "With shared crowding, 848 K. The cycles already deposit from 523 K in rev-vdW-DF2 (solid C), 548 K in r²SCAN+rVV10 (solid C) and 523 K in optB88-vdW (solid C), and only the favouring of that solid keeps this from counting. How much of it would form wasn't calculated. The precursor's carbon has no sink in the model's main runs, so any that stays shuts the face, and limits the growth by assumption. A lack of deposition by the precursor alone, or a window's upper end, is therefore no sign that it's stable. In the other limit, if its carbon can also become graphite with no barrier, which may be too easy, the precursor alone first goes on depositing at 175 °C in rev-vdW-DF2. Only bare C atoms and chains become graphite, so any other fragments can jam the face, and delay that by over 100 K.", "rev-vdW-DF2": 798.0, "r²SCAN+rVV10": 898.0, "optB88-vdW": 798.0, "RPBE": 623.0}, {"member": "N2H4", "note": "With shared crowding, 673 K. The cycles already deposit from 473 K in r²SCAN+rVV10 (solid C), 573 K in optB88-vdW (solid C) and 573 K in RPBE (solid C), and only the favouring of that solid keeps this from counting. How much of it would form wasn't calculated. At 375 °C rev-vdW-DF2 favours solid C after Ir(acac)(CO)2, by 1.01 eV an atom. The model keeps such atoms on top, for another dose to remove, so a real film may be less pure, or that solid. The precursor's carbon has no sink in the model's main runs, so any that stays shuts the face, and limits the growth by assumption. A lack of deposition by the precursor alone, or a window's upper end, is therefore no sign that it's stable. In the other limit, if its carbon can also become graphite with no barrier, which may be too easy, the precursor alone first goes on depositing at 175 °C in rev-vdW-DF2. Only bare C atoms and chains become graphite, so any other fragments can jam the face, and delay that by over 100 K.", "rev-vdW-DF2": 598.0, "r²SCAN+rVV10": 623.0, "optB88-vdW": 598.0, "RPBE": 598.0}, {"member": "NH3", "note": "With shared crowding, 923 K. The cycles already deposit from 573 K in optB88-vdW (solid C) and 723 K in RPBE (solid C), and only the favouring of that solid keeps this from counting. How much of it would form wasn't calculated. At 375 °C rev-vdW-DF2 favours solid C after Ir(acac)(CO)2, by 1.00 eV an atom. The model keeps such atoms on top, for another dose to remove, so a real film may be less pure, or that solid. The precursor's carbon has no sink in the model's main runs, so any that stays shuts the face, and limits the growth by assumption. A lack of deposition by the precursor alone, or a window's upper end, is therefore no sign that it's stable. In the other limit, if its carbon can also become graphite with no barrier, which may be too easy, the precursor alone first goes on depositing at 175 °C in rev-vdW-DF2. Only bare C atoms and chains become graphite, so any other fragments can jam the face, and delay that by over 100 K. At 300 to 325 °C in optB88-vdW the cycles don't settle, but swing, and their mean is given. Such swings need the model's uniform layer, and may not be real.", "rev-vdW-DF2": 598.0, "r²SCAN+rVV10": 648.0, "optB88-vdW": 623.0, "RPBE": 748.0}, {"member": "O2", "note": "None up to 923 K in RPBE. Perhaps lower in rev-vdW-DF2 and optB88-vdW. With shared crowding, 573 K. At 225 °C rev-vdW-DF2 favours solid C after Ir(acac)(CO)2, by 1.21 eV an atom; and IrO2 after O2, by 0.49 eV an atom. The model keeps such atoms on top, for another dose to remove, so a real film may be less pure, or that solid. The precursor's carbon has no sink in the model's main runs, so any that stays shuts the face, and limits the growth by assumption. A lack of deposition by the precursor alone, or a window's upper end, is therefore no sign that it's stable. In the other limit, if its carbon can also become graphite with no barrier, which may be too easy, the precursor alone first goes on depositing at 175 °C in rev-vdW-DF2. Only bare C atoms and chains become graphite, so any other fragments can jam the face, and delay that by over 100 K. IrO2 or IrO3 leaves as fast as its vapour pressure in the model allows at 325 to 650 °C in rev-vdW-DF2; 500 to 650 °C in r²SCAN+rVV10; 350 to 650 °C in optB88-vdW. That rate is an upper bound, and the pressure can be several powers of ten off, so any etching, onset or end of growth there is unsure. Up to 400 °C the film is etched as IrO3 in only some functionals (400 °C in rev-vdW-DF2; 50 to 400 °C in RPBE), so that may be their error. At 50 °C that gas's vapour pressure is about 1e-21 Pa in rev-vdW-DF2, 1e-30 Pa in r²SCAN+rVV10, 1e-22 Pa in optB88-vdW and 1e2 Pa in RPBE.", "rev-vdW-DF2": 323.0, "optB88-vdW": 323.0}, {"member": "O2 and then H2", "note": "None up to 923 K in RPBE. Perhaps lower in rev-vdW-DF2 and r²SCAN+rVV10. With shared crowding, 498 K. At 225 °C rev-vdW-DF2 favours solid C after Ir(acac)(CO)2, by 1.11 eV an atom; and IrO2 after O2, by 0.49 eV an atom. The model keeps such atoms on top, for another dose to remove, so a real film may be less pure, or that solid. The precursor's carbon has no sink in the model's main runs, so any that stays shuts the face, and limits the growth by assumption. A lack of deposition by the precursor alone, or a window's upper end, is therefore no sign that it's stable. In the other limit, if its carbon can also become graphite with no barrier, which may be too easy, the precursor alone first goes on depositing at 175 °C in rev-vdW-DF2. Only bare C atoms and chains become graphite, so any other fragments can jam the face, and delay that by over 100 K. IrO2 or IrO3 leaves as fast as its vapour pressure in the model allows at 325 to 650 °C in rev-vdW-DF2; 500 to 650 °C in r²SCAN+rVV10; 350 to 650 °C in optB88-vdW. That rate is an upper bound, and the pressure can be several powers of ten off, so any etching, onset or end of growth there is unsure. Up to 400 °C the film is etched as IrO3 in only some functionals (400 °C in rev-vdW-DF2; 50 to 400 °C in RPBE), so that may be their error. At 50 °C that gas's vapour pressure is about 1e-21 Pa in rev-vdW-DF2, 1e-30 Pa in r²SCAN+rVV10, 1e-22 Pa in optB88-vdW and 1e2 Pa in RPBE.", "rev-vdW-DF2": 323.0, "r²SCAN+rVV10": 323.0}, {"member": "O3", "note": "None up to 923 K in RPBE. Perhaps lower in rev-vdW-DF2 and optB88-vdW. With shared crowding, 573 K. At 225 °C rev-vdW-DF2 favours solid C after Ir(acac)(CO)2, by 1.21 eV an atom; and IrO2 after O3, by 0.49 eV an atom. The model keeps such atoms on top, for another dose to remove, so a real film may be less pure, or that solid. The precursor's carbon has no sink in the model's main runs, so any that stays shuts the face, and limits the growth by assumption. A lack of deposition by the precursor alone, or a window's upper end, is therefore no sign that it's stable. In the other limit, if its carbon can also become graphite with no barrier, which may be too easy, the precursor alone first goes on depositing at 175 °C in rev-vdW-DF2. Only bare C atoms and chains become graphite, so any other fragments can jam the face, and delay that by over 100 K. IrO2 or IrO3 leaves as fast as its vapour pressure in the model allows at 325 to 650 °C in rev-vdW-DF2; 500 to 650 °C in r²SCAN+rVV10; 350 to 650 °C in optB88-vdW. That rate is an upper bound, and the pressure can be several powers of ten off, so any etching, onset or end of growth there is unsure. Up to 400 °C the film is etched as IrO3 in only some functionals (400 °C in rev-vdW-DF2; 50 to 400 °C in RPBE), so that may be their error. At 50 °C that gas's vapour pressure is about 1e-21 Pa in rev-vdW-DF2, 1e-30 Pa in r²SCAN+rVV10, 1e-22 Pa in optB88-vdW and 1e2 Pa in RPBE.", "rev-vdW-DF2": 323.0, "optB88-vdW": 323.0}, {"member": "O3 and then H2", "note": "None up to 923 K in RPBE. Perhaps lower in rev-vdW-DF2 and r²SCAN+rVV10. With shared crowding, 498 K. At 225 °C rev-vdW-DF2 favours solid C after Ir(acac)(CO)2, by 1.11 eV an atom; and IrO2 after O3, by 0.49 eV an atom. The model keeps such atoms on top, for another dose to remove, so a real film may be less pure, or that solid. The precursor's carbon has no sink in the model's main runs, so any that stays shuts the face, and limits the growth by assumption. A lack of deposition by the precursor alone, or a window's upper end, is therefore no sign that it's stable. In the other limit, if its carbon can also become graphite with no barrier, which may be too easy, the precursor alone first goes on depositing at 175 °C in rev-vdW-DF2. Only bare C atoms and chains become graphite, so any other fragments can jam the face, and delay that by over 100 K. IrO2 or IrO3 leaves as fast as its vapour pressure in the model allows at 325 to 650 °C in rev-vdW-DF2; 500 to 650 °C in r²SCAN+rVV10; 350 to 650 °C in optB88-vdW. That rate is an upper bound, and the pressure can be several powers of ten off, so any etching, onset or end of growth there is unsure. Up to 400 °C the film is etched as IrO3 in only some functionals (400 °C in rev-vdW-DF2; 50 to 400 °C in RPBE), so that may be their error. At 50 °C that gas's vapour pressure is about 1e-21 Pa in rev-vdW-DF2, 1e-30 Pa in r²SCAN+rVV10, 1e-22 Pa in optB88-vdW and 1e2 Pa in RPBE.", "rev-vdW-DF2": 323.0, "r²SCAN+rVV10": 323.0}, {"member": "Si2H6", "note": "None up to 923 K in rev-vdW-DF2, r²SCAN+rVV10, optB88-vdW and RPBE. The precursor's carbon has no sink in the model's main runs, so any that stays shuts the face, and limits the growth by assumption. A lack of deposition by the precursor alone, or a window's upper end, is therefore no sign that it's stable. In the other limit, if its carbon can also become graphite with no barrier, which may be too easy, the precursor alone first goes on depositing at 175 °C in rev-vdW-DF2. Only bare C atoms and chains become graphite, so any other fragments can jam the face, and delay that by over 100 K."}, {"member": "SiH4", "note": "None up to 923 K in rev-vdW-DF2, r²SCAN+rVV10, optB88-vdW and RPBE. The precursor's carbon has no sink in the model's main runs, so any that stays shuts the face, and limits the growth by assumption. A lack of deposition by the precursor alone, or a window's upper end, is therefore no sign that it's stable. In the other limit, if its carbon can also become graphite with no barrier, which may be too easy, the precursor alone first goes on depositing at 175 °C in rev-vdW-DF2. Only bare C atoms and chains become graphite, so any other fragments can jam the face, and delay that by over 100 K."}]}, {"quantity": "the width of the film's window of self-limited growth up to 400 °C, in K (25 for each temperature in it)", "methods_and_checks": ["Our own mean-field simulations of thermal ALD on one face of the film, every 25 °C from 50 to 650 °C, with rate constants from plane-wave DFT: rev-vdW-DF2's structures and vibrations, and each functional's single points. Doses are 10 Pa of the precursor for 2 s and 100 Pa of each co-reactant for 10 s. optB88-vdW is close kin to rev-vdW-DF2, and RPBE has no dispersion, which can give a molecule a false barrier to landing. The model has only the film's own surface and buries free carbon only where a quantity says so, so it can miss the decomposition that ends a real window. It assumes that by-products never return, so that an uphill cycle can run, that a dose of Si or B limits itself, and that just one layer of a compound film can react in a cycle, and mixes freely. It also assumes that H and a co-reactant's own species don't crowd the precursor's, though in DFT's layers they do. Many windows rest on that, so a note gives rev-vdW-DF2's value with shared crowding where it differs. Each cycle has its own list of steps, whose choice can change a carbon-bearing precursor's growth hundreds of times, and decide whether there is any. A full layer can jam, since a step's products need their whole size in it, which can give a false lack of growth. Growth can be very sensitive to those sizes: making one residue 7% smaller cut one cycle's a hundredfold, and giving fragments that differ only in H their own sizes, in place of one, moved some onsets by over 200 K, in several functionals alike. Growth counts as the film's where it's near its composition, the precursor doesn't go on depositing with its residues, and no one foreign solid stays favoured, with over one atom a nm² of its foreign elements on the face, through all the doses (in unlimited growth, the precursor's) of the last cycle, or of most of the last ones where they swing. One usually is after some dose, so a real film may be impure. Growth doesn't count as self-limited where a longer dose of the precursor, or of a co-reactant with Al or Zn, was found to raise the deposit steeply, to several layers. All four functionals put every checked deposition from a halide, a carbonyl or RuO4 too far uphill, by about half of its enthalpy's mean size, so a lack of growth, or etching, may be false even where they agree. This model missed our pass mark against published processes (70% of each outcome right, and temperatures within 50 K, better than guessing their median and 75% in order). So did an earlier version, whose cases guided its changes. It ran at its own doses, on flat faces, and is fitted to no case, but wasn't built blind to any. Growth counted, self-limited or not, at any temperature that the paper tried, unless one foreign solid stayed favoured. The figures are rev-vdW-DF2's. Its new cases are too few for a pass. Of 6 processes that grew the metal, it grew it in 3, but all of those are just old cases with one more dose. In 6 that grew an oxide or a nitride, it grew no metal, but nothing else either. For 7 precursors, its temperatures of decomposition were a mean 219 K from the published ones (42% of the absolute temperature; +162 K with its sign), or 120 K (23%; +40 K) if their carbon can become graphite, against 85 K for guessing their median. Many of the published ones are only upper bounds, and one is disputed. On the old cases, which are no test of the changes, it grew the metal in 19 of the 24 that did (RPBE in 4, and rev-vdW-DF2 in 2 if every adsorbate crowds every other), and wrongly in 3 of the 11 that didn't. It was off by 78 K (16%; +58 K) in 18 lowest reported temperatures of growth, against 47 K for guessing, and by 267 K (50%; +255 K) in 8 of decomposition, or 126 K (24%; +37 K) with graphite, against 86 K. Temperatures outside 50 to 650 °C count as those ends, and without graphite 9 of the 15 precursors didn't decompose below 650 °C. Most of the processes that grew the metal burn the ligands of Ru, Rh or Ir, and none confirms the model's growth from a chloride, or of a silicide or an aluminide. The model also missed our pass mark on published processes for Co, Cu, Ni, Pt, W and four nitrides, with no silicide or aluminide among them. They were listed beforehand, but the model was then changed after runs on closely related cycles, and a few weren't calculated. In rev-vdW-DF2 it grew the metal in 13 of 15 that did (7 if every adsorbate crowds every other, and 4 in RPBE), though two of those were only a Cu precursor's own decomposition. The count stayed at 13 until more of nitrogen's steps were added, which made it 14, but that came after these results had been seen, so the gain is no test. It grew the metal in just 2 of 12 more that had been set aside as poorer tests. It grew a conducting nitride in 2 of 10 that did, and only from 450 °C. Of 28 that gave an oxide, another nitride or nothing, it wrongly grew the conductor in 11 (4 with that crowding), and nothing in 14. With O₂ or O₃ as the only co-reactant, all 12 processes of Co, Cu, Ni and W really gave oxides, but it gave the metal in 7. It was off by a mean 122 K (23% of the absolute temperature; +89 K with its sign) in 11 lowest reported temperatures of growth, most of all on the nitrides, against 79 K for guessing their median. In 11 temperatures of decomposition, many only bounds and none on Cu or Ni, it was off by 264 K (51%; +264 K), or 135 K (26%; +84 K) with graphite, against 66 K. Those figures count as 650 °C the 2 that didn't grow below that, and the 7 that didn't decompose (1 with graphite)."], "members": [{"member": "B2H6", "note": "The precursor's carbon has no sink in the model's main runs, so any that stays shuts the face, and limits the growth by assumption. A lack of deposition by the precursor alone, or a window's upper end, is therefore no sign that it's stable. In the other limit, if its carbon can also become graphite with no barrier, which may be too easy, the precursor alone first goes on depositing at 175 °C in rev-vdW-DF2. Only bare C atoms and chains become graphite, so any other fragments can jam the face, and delay that by over 100 K. Near or below the simulated amounts of B*, DFT's layers rebuild the face or react, so their saturation is unsure, and a real face may go on reacting.", "rev-vdW-DF2": 0.0, "r²SCAN+rVV10": 0.0, "optB88-vdW": 0.0, "RPBE": 0.0}, {"member": "CH3OH", "note": "The precursor's carbon has no sink in the model's main runs, so any that stays shuts the face, and limits the growth by assumption. A lack of deposition by the precursor alone, or a window's upper end, is therefore no sign that it's stable. In the other limit, if its carbon can also become graphite with no barrier, which may be too easy, the precursor alone first goes on depositing at 175 °C in rev-vdW-DF2. Only bare C atoms and chains become graphite, so any other fragments can jam the face, and delay that by over 100 K.", "rev-vdW-DF2": 0.0, "r²SCAN+rVV10": 0.0, "optB88-vdW": 0.0, "RPBE": 0.0}, {"member": "H2", "note": "With shared crowding, 100 K. The precursor's own deposition leaves 0 K of rev-vdW-DF2's window if its carbon can also become graphite with no barrier. At 300 °C rev-vdW-DF2 favours solid C after Ir(acac)(CO)2, by 1.09 eV an atom. The model keeps such atoms on top, for another dose to remove, so a real film may be less pure, or that solid. The precursor's carbon has no sink in the model's main runs, so any that stays shuts the face, and limits the growth by assumption. A lack of deposition by the precursor alone, or a window's upper end, is therefore no sign that it's stable. In the other limit, if its carbon can also become graphite with no barrier, which may be too easy, the precursor alone first goes on depositing at 175 °C in rev-vdW-DF2. Only bare C atoms and chains become graphite, so any other fragments can jam the face, and delay that by over 100 K.", "rev-vdW-DF2": 250.0, "r²SCAN+rVV10": 250.0, "optB88-vdW": 225.0, "RPBE": 0.0}, {"member": "H2O", "note": "With shared crowding, 0 K. The precursor's own deposition leaves 25 K of rev-vdW-DF2's window if its carbon can also become graphite with no barrier. At 275 °C rev-vdW-DF2 favours solid C after Ir(acac)(CO)2, by 1.15 eV an atom. The model keeps such atoms on top, for another dose to remove, so a real film may be less pure, or that solid. The precursor's carbon has no sink in the model's main runs, so any that stays shuts the face, and limits the growth by assumption. A lack of deposition by the precursor alone, or a window's upper end, is therefore no sign that it's stable. In the other limit, if its carbon can also become graphite with no barrier, which may be too easy, the precursor alone first goes on depositing at 175 °C in rev-vdW-DF2. Only bare C atoms and chains become graphite, so any other fragments can jam the face, and delay that by over 100 K.", "rev-vdW-DF2": 275.0, "r²SCAN+rVV10": 325.0, "optB88-vdW": 250.0, "RPBE": 225.0}, {"member": "HCOOH", "note": "The precursor's carbon has no sink in the model's main runs, so any that stays shuts the face, and limits the growth by assumption. A lack of deposition by the precursor alone, or a window's upper end, is therefore no sign that it's stable. In the other limit, if its carbon can also become graphite with no barrier, which may be too easy, the precursor alone first goes on depositing at 175 °C in rev-vdW-DF2. Only bare C atoms and chains become graphite, so any other fragments can jam the face, and delay that by over 100 K.", "rev-vdW-DF2": 0.0, "r²SCAN+rVV10": 0.0, "optB88-vdW": 0.0, "RPBE": 75.0}, {"member": "N2H4", "note": "With shared crowding, 25 K. The precursor's own deposition leaves 0 K of rev-vdW-DF2's window if its carbon can also become graphite with no barrier. At 375 °C rev-vdW-DF2 favours solid C after Ir(acac)(CO)2, by 1.01 eV an atom. The model keeps such atoms on top, for another dose to remove, so a real film may be less pure, or that solid. The precursor's carbon has no sink in the model's main runs, so any that stays shuts the face, and limits the growth by assumption. A lack of deposition by the precursor alone, or a window's upper end, is therefore no sign that it's stable. In the other limit, if its carbon can also become graphite with no barrier, which may be too easy, the precursor alone first goes on depositing at 175 °C in rev-vdW-DF2. Only bare C atoms and chains become graphite, so any other fragments can jam the face, and delay that by over 100 K.", "rev-vdW-DF2": 100.0, "r²SCAN+rVV10": 75.0, "optB88-vdW": 100.0, "RPBE": 100.0}, {"member": "NH3", "note": "With shared crowding, 0 K. The precursor's own deposition leaves 0 K of rev-vdW-DF2's window if its carbon can also become graphite with no barrier. At 375 °C rev-vdW-DF2 favours solid C after Ir(acac)(CO)2, by 1.00 eV an atom. The model keeps such atoms on top, for another dose to remove, so a real film may be less pure, or that solid. The precursor's carbon has no sink in the model's main runs, so any that stays shuts the face, and limits the growth by assumption. A lack of deposition by the precursor alone, or a window's upper end, is therefore no sign that it's stable. In the other limit, if its carbon can also become graphite with no barrier, which may be too easy, the precursor alone first goes on depositing at 175 °C in rev-vdW-DF2. Only bare C atoms and chains become graphite, so any other fragments can jam the face, and delay that by over 100 K. At 300 to 325 °C in optB88-vdW the cycles don't settle, but swing, and their mean is given. Such swings need the model's uniform layer, and may not be real.", "rev-vdW-DF2": 100.0, "r²SCAN+rVV10": 50.0, "optB88-vdW": 75.0, "RPBE": 0.0}, {"member": "O2", "note": "With shared crowding, 100 K. The precursor's own deposition leaves 125 K of rev-vdW-DF2's window if its carbon can also become graphite with no barrier. At 225 °C rev-vdW-DF2 favours solid C after Ir(acac)(CO)2, by 1.21 eV an atom; and IrO2 after O2, by 0.49 eV an atom. The model keeps such atoms on top, for another dose to remove, so a real film may be less pure, or that solid. The precursor's carbon has no sink in the model's main runs, so any that stays shuts the face, and limits the growth by assumption. A lack of deposition by the precursor alone, or a window's upper end, is therefore no sign that it's stable. In the other limit, if its carbon can also become graphite with no barrier, which may be too easy, the precursor alone first goes on depositing at 175 °C in rev-vdW-DF2. Only bare C atoms and chains become graphite, so any other fragments can jam the face, and delay that by over 100 K. IrO2 or IrO3 leaves as fast as its vapour pressure in the model allows at 325 to 650 °C in rev-vdW-DF2; 500 to 650 °C in r²SCAN+rVV10; 350 to 650 °C in optB88-vdW. That rate is an upper bound, and the pressure can be several powers of ten off, so any etching, onset or end of growth there is unsure. Up to 400 °C the film is etched as IrO3 in only some functionals (400 °C in rev-vdW-DF2; 50 to 400 °C in RPBE), so that may be their error. At 50 °C that gas's vapour pressure is about 1e-21 Pa in rev-vdW-DF2, 1e-30 Pa in r²SCAN+rVV10, 1e-22 Pa in optB88-vdW and 1e2 Pa in RPBE.", "rev-vdW-DF2": 350.0, "r²SCAN+rVV10": 350.0, "optB88-vdW": 375.0, "RPBE": 0.0}, {"member": "O2 and then H2", "note": "With shared crowding, 175 K. The precursor's own deposition leaves 125 K of rev-vdW-DF2's window if its carbon can also become graphite with no barrier. At 225 °C rev-vdW-DF2 favours solid C after Ir(acac)(CO)2, by 1.11 eV an atom; and IrO2 after O2, by 0.49 eV an atom. The model keeps such atoms on top, for another dose to remove, so a real film may be less pure, or that solid. The precursor's carbon has no sink in the model's main runs, so any that stays shuts the face, and limits the growth by assumption. A lack of deposition by the precursor alone, or a window's upper end, is therefore no sign that it's stable. In the other limit, if its carbon can also become graphite with no barrier, which may be too easy, the precursor alone first goes on depositing at 175 °C in rev-vdW-DF2. Only bare C atoms and chains become graphite, so any other fragments can jam the face, and delay that by over 100 K. IrO2 or IrO3 leaves as fast as its vapour pressure in the model allows at 325 to 650 °C in rev-vdW-DF2; 500 to 650 °C in r²SCAN+rVV10; 350 to 650 °C in optB88-vdW. That rate is an upper bound, and the pressure can be several powers of ten off, so any etching, onset or end of growth there is unsure. Up to 400 °C the film is etched as IrO3 in only some functionals (400 °C in rev-vdW-DF2; 50 to 400 °C in RPBE), so that may be their error. At 50 °C that gas's vapour pressure is about 1e-21 Pa in rev-vdW-DF2, 1e-30 Pa in r²SCAN+rVV10, 1e-22 Pa in optB88-vdW and 1e2 Pa in RPBE.", "rev-vdW-DF2": 350.0, "r²SCAN+rVV10": 375.0, "optB88-vdW": 350.0, "RPBE": 0.0}, {"member": "O3", "note": "With shared crowding, 100 K. The precursor's own deposition leaves 125 K of rev-vdW-DF2's window if its carbon can also become graphite with no barrier. At 225 °C rev-vdW-DF2 favours solid C after Ir(acac)(CO)2, by 1.21 eV an atom; and IrO2 after O3, by 0.49 eV an atom. The model keeps such atoms on top, for another dose to remove, so a real film may be less pure, or that solid. The precursor's carbon has no sink in the model's main runs, so any that stays shuts the face, and limits the growth by assumption. A lack of deposition by the precursor alone, or a window's upper end, is therefore no sign that it's stable. In the other limit, if its carbon can also become graphite with no barrier, which may be too easy, the precursor alone first goes on depositing at 175 °C in rev-vdW-DF2. Only bare C atoms and chains become graphite, so any other fragments can jam the face, and delay that by over 100 K. IrO2 or IrO3 leaves as fast as its vapour pressure in the model allows at 325 to 650 °C in rev-vdW-DF2; 500 to 650 °C in r²SCAN+rVV10; 350 to 650 °C in optB88-vdW. That rate is an upper bound, and the pressure can be several powers of ten off, so any etching, onset or end of growth there is unsure. Up to 400 °C the film is etched as IrO3 in only some functionals (400 °C in rev-vdW-DF2; 50 to 400 °C in RPBE), so that may be their error. At 50 °C that gas's vapour pressure is about 1e-21 Pa in rev-vdW-DF2, 1e-30 Pa in r²SCAN+rVV10, 1e-22 Pa in optB88-vdW and 1e2 Pa in RPBE.", "rev-vdW-DF2": 350.0, "r²SCAN+rVV10": 350.0, "optB88-vdW": 375.0, "RPBE": 0.0}, {"member": "O3 and then H2", "note": "With shared crowding, 175 K. The precursor's own deposition leaves 125 K of rev-vdW-DF2's window if its carbon can also become graphite with no barrier. At 225 °C rev-vdW-DF2 favours solid C after Ir(acac)(CO)2, by 1.11 eV an atom; and IrO2 after O3, by 0.49 eV an atom. The model keeps such atoms on top, for another dose to remove, so a real film may be less pure, or that solid. The precursor's carbon has no sink in the model's main runs, so any that stays shuts the face, and limits the growth by assumption. A lack of deposition by the precursor alone, or a window's upper end, is therefore no sign that it's stable. In the other limit, if its carbon can also become graphite with no barrier, which may be too easy, the precursor alone first goes on depositing at 175 °C in rev-vdW-DF2. Only bare C atoms and chains become graphite, so any other fragments can jam the face, and delay that by over 100 K. IrO2 or IrO3 leaves as fast as its vapour pressure in the model allows at 325 to 650 °C in rev-vdW-DF2; 500 to 650 °C in r²SCAN+rVV10; 350 to 650 °C in optB88-vdW. That rate is an upper bound, and the pressure can be several powers of ten off, so any etching, onset or end of growth there is unsure. Up to 400 °C the film is etched as IrO3 in only some functionals (400 °C in rev-vdW-DF2; 50 to 400 °C in RPBE), so that may be their error. At 50 °C that gas's vapour pressure is about 1e-21 Pa in rev-vdW-DF2, 1e-30 Pa in r²SCAN+rVV10, 1e-22 Pa in optB88-vdW and 1e2 Pa in RPBE.", "rev-vdW-DF2": 350.0, "r²SCAN+rVV10": 375.0, "optB88-vdW": 350.0, "RPBE": 0.0}, {"member": "Si2H6", "note": "The precursor's carbon has no sink in the model's main runs, so any that stays shuts the face, and limits the growth by assumption. A lack of deposition by the precursor alone, or a window's upper end, is therefore no sign that it's stable. In the other limit, if its carbon can also become graphite with no barrier, which may be too easy, the precursor alone first goes on depositing at 175 °C in rev-vdW-DF2. Only bare C atoms and chains become graphite, so any other fragments can jam the face, and delay that by over 100 K.", "rev-vdW-DF2": 0.0, "r²SCAN+rVV10": 0.0, "optB88-vdW": 0.0, "RPBE": 0.0}, {"member": "SiH4", "note": "The precursor's carbon has no sink in the model's main runs, so any that stays shuts the face, and limits the growth by assumption. A lack of deposition by the precursor alone, or a window's upper end, is therefore no sign that it's stable. In the other limit, if its carbon can also become graphite with no barrier, which may be too easy, the precursor alone first goes on depositing at 175 °C in rev-vdW-DF2. Only bare C atoms and chains become graphite, so any other fragments can jam the face, and delay that by over 100 K.", "rev-vdW-DF2": 0.0, "r²SCAN+rVV10": 0.0, "optB88-vdW": 0.0, "RPBE": 0.0}], "agreement": {"margin": 25.0, "all methods but RPBE": {"on_each_member's_sign": {"agree": 8, "disagree": 0, "too_close_to_tell": 5}, "on_each_pair's_order": {"agree": 58, "disagree": 0, "too_close_to_tell": 20}}, "all methods": {"on_each_member's_sign": {"agree": 2, "disagree": 0, "too_close_to_tell": 11}, "on_each_pair's_order": {"agree": 11, "disagree": 15, "too_close_to_tell": 52}}, "r²SCAN+rVV10 against rev-vdW-DF2": {"on_each_member's_sign": {"agree": 8, "disagree": 0, "too_close_to_tell": 5}, "on_each_pair's_order": {"agree": 58, "disagree": 0, "too_close_to_tell": 20}, "mean_difference": 1.92, "mean_absolute_difference_as_percent_of_the_mean_size": 8.2, "mean_absolute_difference_in_changes_between_members_as_percent_of_their_mean_size": 13.6}, "optB88-vdW against rev-vdW-DF2": {"on_each_member's_sign": {"agree": 8, "disagree": 0, "too_close_to_tell": 5}, "on_each_pair's_order": {"agree": 60, "disagree": 0, "too_close_to_tell": 18}, "mean_difference": -1.92, "mean_absolute_difference_as_percent_of_the_mean_size": 5.9, "mean_absolute_difference_in_changes_between_members_as_percent_of_their_mean_size": 9.3}, "RPBE against rev-vdW-DF2": {"on_each_member's_sign": {"agree": 2, "disagree": 0, "too_close_to_tell": 11}, "on_each_pair's_order": {"agree": 11, "disagree": 15, "too_close_to_tell": 52}, "mean_difference": -133.0, "mean_absolute_difference_as_percent_of_the_mean_size": 88.2, "mean_absolute_difference_in_changes_between_members_as_percent_of_their_mean_size": 105.0}}}]}